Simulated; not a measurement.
{"material": "amorphous Al₆₃Si₂₁Sc₁₆ oxide", "family": "silicate, aluminate and oxynitride glasses", "design": {"Al": 63, "Mg": 0, "Sr": 0, "La": 0, "Y": 0, "Sc": 16, "Ta": 0, "Ti": 0, "nitrogen": 0}, "nominal_atomic_percent": {"Al": 24.18, "Si": 8.06, "Sc": 6.14, "O": 61.61}, "method": "One small cell of this glass, which a learned potential quenched from the melt. r²SCAN in the DFT code relaxed the atoms without spin, in a cell whose volume the potential had set, and HSE06 was run on the result. A gap lies between a cell's highest filled and lowest empty levels at Γ, so tail and defect states count. The formation energy is from the elements' crystals and O₂ and N₂ molecules, with no correction. The quench is many orders of magnitude faster than any real melt's, and the glass has no hydrogen or pores, so a deposited film may be denser or lighter. This composition may crystallise or unmix when it is really melted.", "check_against_measurements": "None of these values has been checked against measurements.", "atoms_in_the_cell": {"Al": 19, "O": 48, "Sc": 5, "Si": 6}, "shows_crystalline_order": false, "formation_energy_ev_per_atom": -3.16, "r2scan_gap_ev": 4.477, "hse06_gap_ev": 5.588, "relaxation": {"converged": true, "steps": 6, "energy_change_ev": -0.093, "largest_force_left_ev_per_angstrom": 0.038}, "structure_from_the_learned_potential": {"cubic_cell_side_angstrom": 9.834, "positions_angstrom": {"Al": [[5.845, 0.103, 4.534], [1.768, 0.119, 3.884], [5.249, 7.047, 0.564], [3.311, 0.336, 6.542], [6.908, 2.865, 3.797], [0.655, 1.659, 7.636], [2.764, 6.522, 8.351], [6.724, 5.883, 2.607], [0.569, 8.449, 6.596], [7.206, 3.698, 6.686], [8.753, 1.984, 0.625], [4.346, 2.896, 4.837], [7.62, 7.876, 4.953], [7.118, 6.294, 7.64], [4.043, 7.811, 3.476], [6.409, 4.234, 0.115], [9.337, 5.693, 5.028], [4.923, 7.656, 6.591], [5.589, 9.18, 8.814]], "O": [[2.264, 4.594, 1.666], [3.436, 6.984, 0.119], [6.696, 5.897, 0.776], [9.524, 0.162, 7.167], [3.188, 9.306, 2.963], [8.515, 2.297, 4.032], [2.279, 4.754, 8.181], [2.459, 1.165, 7.968], [1.14, 7.48, 8.104], [5.812, 8.749, 0.733], [8.205, 5.047, 6.218], [1.877, 9.428, 5.705], [4.661, 0.879, 9.568], [7.151, 9.724, 5.828], [6.631, 4.592, 8.167], [5.733, 7.3, 8.477], [2.777, 2.415, 0.597], [0.263, 4.4, 3.822], [0.047, 7.725, 0.733], [3.18, 3.983, 5.594], [3.537, 6.695, 6.83], [7.096, 0.148, 8.45], [8.229, 0.471, 1.302], [0.106, 2.185, 9.186], [3.838, 3.372, 3.155], [0.583, 9.008, 3.001], [9.816, 5.377, 9.486], [5.934, 1.435, 3.301], [2.19, 9.667, 0.345], [4.487, 9.221, 7.399], [8.06, 6.516, 3.664], [4.797, 8.475, 4.912], [6.684, 4.205, 2.805], [1.307, 1.831, 3.787], [5.196, 6.85, 2.515], [7.087, 8.886, 3.567], [9.77, 2.904, 1.743], [9.312, 7.583, 5.526], [7.143, 2.661, 0.444], [6.037, 3.298, 5.343], [4.745, 4.052, 0.614], [8.426, 7.26, 8.266], [1.194, 5.542, 5.761], [2.604, 6.815, 3.294], [0.991, 3.022, 6.663], [7.965, 2.181, 7.025], [6.541, 7.055, 6.119], [4.264, 1.216, 5.354]], "Sc": [[1.087, 3.88, 0.132], [8.675, 8.626, 2.235], [6.211, 0.847, 1.284], [1.955, 8.15, 1.574], [2.268, 4.985, 3.799]], "Si": [[1.91, 4.335, 6.615], [7.857, 0.593, 7.129], [9.704, 6.93, 9.147], [3.55, 3.589, 1.544], [0.056, 2.802, 3.385], [3.044, 1.012, 9.569]]}}, "structure_relaxed_by_dft": {"cubic_cell_side_angstrom": 9.834, "positions_angstrom": {"Al": [[5.888, 0.085, 4.516], [1.777, 0.131, 3.871], [5.244, 7.068, 0.573], [3.298, 0.358, 6.548], [6.918, 2.841, 3.8], [0.627, 1.675, 7.616], [2.782, 6.521, 8.344], [6.713, 5.85, 2.606], [0.567, 8.442, 6.6], [7.219, 3.704, 6.692], [8.77, 1.974, 0.62], [4.342, 2.903, 4.849], [7.631, 7.799, 4.929], [7.069, 6.332, 7.689], [4.031, 7.802, 3.485], [6.405, 4.219, 0.11], [9.349, 5.661, 5.018], [4.921, 7.684, 6.579], [5.569, 9.198, 8.815]], "O": [[2.287, 4.599, 1.656], [3.427, 6.992, 0.126], [6.677, 5.887, 0.773], [9.512, 0.158, 7.163], [3.171, 9.281, 2.944], [8.53, 2.3, 4.042], [2.266, 4.766, 8.171], [2.44, 1.175, 7.971], [1.137, 7.471, 8.104], [5.787, 8.781, 0.745], [8.224, 5.015, 6.186], [1.873, 9.426, 5.704], [4.653, 0.905, 9.539], [7.113, 9.781, 5.854], [6.617, 4.611, 8.162], [5.705, 7.327, 8.497], [2.749, 2.394, 0.639], [0.282, 4.4, 3.796], [0.037, 7.735, 0.737], [3.192, 4.015, 5.592], [3.548, 6.712, 6.828], [7.096, 0.153, 8.474], [8.204, 0.481, 1.321], [0.118, 2.198, 9.181], [3.832, 3.383, 3.171], [0.585, 9.01, 2.992], [9.831, 5.386, 9.519], [5.954, 1.408, 3.269], [2.209, 9.654, 0.331], [4.479, 9.236, 7.391], [8.06, 6.478, 3.663], [4.807, 8.484, 4.897], [6.689, 4.174, 2.8], [1.308, 1.834, 3.769], [5.204, 6.86, 2.524], [7.14, 8.874, 3.592], [9.765, 2.908, 1.738], [9.314, 7.566, 5.534], [7.166, 2.656, 0.416], [6.048, 3.259, 5.346], [4.759, 3.979, 0.636], [8.417, 7.247, 8.287], [1.204, 5.531, 5.742], [2.6, 6.802, 3.312], [1.007, 3.018, 6.633], [8.007, 2.203, 7.08], [6.536, 7.052, 6.13], [4.208, 1.227, 5.333]], "Sc": [[1.086, 3.891, 0.153], [8.682, 8.641, 2.238], [6.214, 0.883, 1.249], [1.967, 8.15, 1.543], [2.282, 4.97, 3.799]], "Si": [[1.917, 4.342, 6.609], [7.839, 0.61, 7.142], [9.705, 6.94, 9.153], [3.548, 3.569, 1.558], [0.061, 2.808, 3.381], [3.038, 1.025, 9.573]]}}, "run_times": ["a learned potential's quench at 7 K/ps in LAMMPS, 4 melts to a run, 4 runs (399 to 401 atoms): 3,397 to 5,427 s each on 4 vCPUs (AMD EPYC, Intel Xeon).", "a learned potential's quench of 6 small cells in LAMMPS (78 atoms): 309 s on 4 vCPUs (AMD EPYC).", "r²SCAN relaxation, 6 runs (78 to 81 atoms): 14 to 43 s each on 16 vCPUs (AMD EPYC).", "r²SCAN single point, 6 runs (78 to 81 atoms): 5 to 9 s each on 16 vCPUs (AMD EPYC, Intel Xeon).", "HSE06 single point, 6 runs (78 to 81 atoms): 15 to 28 s each on 16 vCPUs (AMD EPYC, Intel Xeon)."]}